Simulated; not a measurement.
{"film": "amorphous In–Zn oxide (In:Zn = 2:1)", "defect": "a doubly ionised oxygen vacancy", "series": "Oxygen vacancies in whole cells of amorphous In–Ga–Zn oxides, from film to film", "method": "Plane-wave PAW DFT in our DFT code, at the one k-point (¼, ¼, ¼) and at the film's own fixed lattice. r²SCAN found the structures, with the middle of a smooth cutoff at 330 eV in the searches and then at 540 eV. HSE06, DD-PBE0 and HISS are single points at those structures, at 510 eV. DD-PBE0 has 1/ε∞ = 0.246 of exact exchange, by the film's calculated ε∞, and HISS is a double range-separated hybrid. An even number of electrons was relaxed without spin, and then tested for a lower magnetic state in r²SCAN, but not in the hybrids. \"HSE06, relaxed\" has each structure converged again in HSE06. The search alone was at the k-point (½, ½, ½). A site is named by the metals about its O in the perfect film. A vacancy's site is the O's place that is left over when all O are matched to those by the least movement. The vacancy was relaxed at every O, and again with each near O halfway into it. Further starts came from a learned potential, which relaxed nine hard shakes at every O, and annealed the 16 lowest sites for 16 ps at up to 900 K. The neutral vacancy was relaxed at every O and about the lowest ionised forms, with metals drawn together, but had no anneal of its own, which may raise the level. A neutral form counts only if it keeps its electrons, though one that gives them to the conduction band may lie lower. A minimum or a hop wasn't kept if its atoms that move over 0.5 Å (16 or more, for a neutral form) form a chain across the cell, and so join their own images. A glass can relax for good when it's disturbed. So at low or limiting minima the defect was undone and the film relaxed, and any gain of over 0.05 eV was added back there, and at each minimum that is nearer to that film than to the first. That test can miss a gain, so a low site may still owe some of its depth to one. It can also find a gain that a form hadn't taken, which puts that form too high. A vacancy's O was put back in its own place and in other holes, 24 of them for the lowest sites. Hops between those minima were then tried in rounds, the likeliest to carry the flow first, by nudged elastic bands, and each saddle was converged and relaxed down both sides. It gets the lesser of their gains, and lies no lower than either. A converged elastic band also joins its own ends, at its top, and a low one that failed to was run longer, with twice the images. A band can step over a narrow saddle or a gain, or pass through a minimum or a hop that spans the cell, and so may join its ends too low. A minimum's chain across the cell was counted from the first film. But once the search had ended, up to two refused minima of charge +2 were tested further, if they lay over 0.05 eV under the lowest and had no chain as counted from a film that had relaxed for good. Each was kept if it stayed that low after more tests for a gain, and also after allowing for its change against plain vacancies in a cell four times as large. A gain that those tests found was also added back at any kept minimum that is nearer to its film than to every earlier one. The long-range barrier is the top of the lowest way that was found from a site to its own periodic image, over the cell's lowest site, without the zero-point energy. The diffusivity D is that of one defect in equilibrium on the whole periodic network, as the mean of three axes. The search aims at the lowest way in any direction, so D is often that of one channel, which repeats from cell to cell. Rates are from harmonic transition-state theory with quantum modes and no thermal expansion, times Skodje and Truhlar's tunnelling factor for a parabolic barrier. A prefactor is one saddle's rate divided by exp(−barrier/kT), so it includes the zero-point energy, which the barrier leaves out. Every method's rate has r²SCAN's prefactor, in which any other mode within 15 cm⁻¹ of zero counts as 15. The modes are the whole cell's, at the search's settings. A site's share of the time includes its vibrations' free energy, and a rate from the lowest site counts only for that site's share. Only the sites and saddles that matter most were converged at 540 eV, and have their own hybrids and modes. The rest keep the search's energies, moved as those moved on average, though a hybrid can reorder them by a few tenths of an eV. A linear fit of ours, of the hybrids' energies to interatomic distances, then picked any further minima of charge +2 that a hybrid might put under the lowest, and up to three of those were converged too. One was passed over if it lay in another relaxed film, or if its own or a neighbour's undoing showed a gain in r²SCAN, or by that fit one of over half its depth in a hybrid. No value is the fit's. It also picked saddles to converge, where their assumed heights made a hybrid's way across seem too low or too high. A step's free energy is never taken as lower than that of either end. Where unconverged minima more than halved D in that way, the weightiest were converged too. A missed hop would make D too low, and a missed deeper site too high. A real film also has rarer and deeper sites than one cell, and other defects that trap, so fewer defects should move more slowly there. A formation energy has the Fermi level at the same method's conduction edge, with the atoms at rest, counts O from ½O₂ and H from ½H₂, and has Kumagai and Oba's correction for a charge's images, as the mean over the cell's converged structures at that charge. The level is the Fermi level at which the lowest forms that were found at the two charges tie, wherever they lie in the cell. It's counted from that edge, so one in the gap is negative. D is the vacancy's, as the net flow of O that it carries, and not a tracer's. D at the edge is for the Fermi level at the conduction edge, if the ionised vacancy freely becomes the cell's lowest neutral one, which is assumed not to move. That one's hops would raise it, and a lower neutral form would lower it. It leaves out the charge +1, and the change in vibrations between those two. In, Ga and Zn count as bonded to O within 2.65, 2.35 and 2.5 Å, and to H within 2.45, 2.2 and 2.25. A bond to O is broken or made if it passes that by 0.15 Å on both sides.", "film's_making": "The film is modelled by 8 cubic, periodic and stoichiometric cells of 168 atoms, with no surface and no hydrogen of their own. A learned potential cooled each from a melt, at 30 K/ps from 1,900 to 700 K, at no pressure. Most compositions were cooled more slowly, but those like this one then tend to crystallise. r²SCAN relaxed the cells to zero pressure, though a cube keeps a shear stress of about 1 GPa, and aged them: it put a vacancy (neutral, and +2) or a proton at each O, or a hydride beside each metal atom, relaxed, undid that and relaxed again, and kept any form that was over 0.04 eV lower with no O–O or metal–metal bond. A wider search can still find lower ones. A sputtered or ALD film isn't made so, and its structure may differ.", "known_errors": "An ionised vacancy's change fills much of so small a cell, so one cell's figures are rough. In six cells of different compositions, r²SCAN's search went on with more starts at every O, about 65% more hops and a longer anneal at 1,000 K. That found a lower way across in three, by 0.10 to 0.32 eV, and moved the barrier by 0.13 eV (root mean square; 9%) and D at 300 °C by 0.9 of a decade. In 12 cells the lowest site and the two weightiest saddles were converged again in a cell eight times as large, in r²SCAN at the lower cutoff and with no new search. The heights of 19 saddles moved by 0.27 eV (root mean square; 19% of the mean barrier), and by up to 0.8, while 5 didn't converge. None of those cells was of lowered density. A minimum that is nearer to several relaxed films than to the first takes the greatest of their gains, which may be too much. At the search's own sites every method takes r²SCAN's gain, which the lowest has in about a third of the cells. Some of a site's depth in a hybrid may be a gain of the film's that r²SCAN lacks. The remaining tests were of single hops in such films. At the full cutoff and with opposite finite differences, 12 hops' r²SCAN prefactors moved by 0.08 of a decade (root mean square; 20%), but the harmonic approximation itself wasn't tested. At the same structures, 31 r²SCAN barriers differed in VASP by 0.05 eV (root mean square; 6%). Against the RPA at the same structures, 36 barriers of defects with H were on average 12% lower in r²SCAN, and 7 to 8% in HSE06 and DD-PBE0, while HISS's scattered by 12%. For 24 of bare vacancies, the root mean square difference was 5% in HSE06 and DD-PBE0, 10% in r²SCAN and 14% in HISS.", "lab_check": "We found no measured barrier or rate that is known to be this defect's, so these values are unchecked. Models of films' anneals and transistors' drift that were built on like calculations have missed their tests against measurements.", "cell": {"name": "cell 6", "atoms": "In48 Zn24 O96", "side_Å": 13.01, "film's_density_g/cm³": 6.48, "defects_per_cm³": "5e+20"}, "search": "689 relaxations and 630 tried hops gave 430 minima and 279 saddles that were kept. Of those, 7 sites and 6 tops were converged at 540 eV and kept, which in r²SCAN at 300 °C have 84% of the defect's time and 65% of the resistance. The main ones are given.", "lowest_sites": [{"site": "O 121 (In2Zn)", "film's_change": {"furthest_move": "O by 1.32 Å", "move_over_0.5_Å": "11 O and 3 Zn", "bonds_broken": "5 In–O and 5 Zn–O", "bonds_made": "5 In–O and 4 Zn–O"}, "over_the_lowest_eV": {"r²SCAN": 0.0, "HSE06": 0.0, "DD-PBE0": 0.0, "HISS": 0.16, "HSE06, relaxed": 0.02}, "share_of_the_defect's_time_in_r²SCAN": {"100 °C": "33%", "400 °C": "19%"}}, {"site": "O 121 (In2Zn)", "film's_change": {"furthest_move": "O by 1.32 Å", "move_over_0.5_Å": "9 O and 3 Zn", "bonds_broken": "5 In–O and 4 Zn–O", "bonds_made": "4 In–O and 3 Zn–O"}, "over_the_lowest_eV": {"r²SCAN": 0.0, "HSE06": 0.01, "DD-PBE0": 0.0, "HISS": 0.16, "HSE06, relaxed": 0.02}, "share_of_the_defect's_time_in_r²SCAN": {"100 °C": "50%", "400 °C": "31%"}}, {"site": "O 158 (In3)", "film's_change": {"furthest_move": "Zn by 1.15 Å", "move_over_0.5_Å": "4 Zn, 7 O and 2 In", "bonds_broken": "6 In–O and 5 Zn–O", "bonds_made": "2 In–O and 3 Zn–O"}, "over_the_lowest_eV": {"r²SCAN": 0.12, "HSE06": 0.0, "DD-PBE0": 0.0, "HISS": 0.0, "HSE06, relaxed": 0.0}, "share_of_the_defect's_time_in_r²SCAN": {"100 °C": "2%", "400 °C": "10%"}}], "lowest_way_across_in_r²SCAN": {"steps": 21, "sites": "O 106 (InZn3), O 158 (In3), O 131 (In2Zn2), O 113 (InZn3), O 91 (In2Zn2), O 103 (In3Zn), O 84 (In2Zn), O 130 (In2Zn), O 106 (InZn3)"}, "limiting_steps": [{"step": "O moves into the vacancy", "top": "a saddle", "sites": ["InZn3", "In2Zn2"], "O_moves_Å": 2.21, "film's_change": {"furthest_move": "O by 2.21 Å", "move_over_0.5_Å": "3 O, 1 Zn and 1 In", "bonds_broken": "5 In–O", "bonds_made": "2 In–O and 4 Zn–O"}, "moving_O's_metals": "Zn at 1.81 Å (3 O), Zn at 1.87 Å (5 O), In at 2.11 Å (6 O)", "atoms_within_3.5_Å_of_the_moving_O_xyz": "O 0.00 0.00 0.00; Zn -0.74 -1.56 -0.54; Zn -0.36 1.05 1.51; In 1.92 0.77 -0.44; O 1.41 -0.42 -2.19; O 1.58 1.73 1.51; O -1.27 -0.43 2.55; O -0.58 2.84 0.26; Zn 2.25 -1.49 1.60; O -1.36 -3.03 0.67; O 1.48 2.36 -1.97; O 3.27 -1.00 0.07; O -0.89 -2.58 -2.08; In -0.70 2.91 -1.72", "imaginary_wavenumber_cm⁻¹": 102, "over_the_lowest_site_eV": {"r²SCAN": 0.97, "HSE06": 0.94, "DD-PBE0": 0.94, "HISS": 1.07, "HSE06, relaxed": 0.94}, "prefactor_from_r²SCAN's_lowest_site_THz": {"100 °C": 27.0, "200 °C": 29.0, "300 °C": 30.0, "400 °C": 31.0}, "share_of_the_network's_resistance_in_r²SCAN": {"100 °C": "30%", "400 °C": "31%"}}, {"step": "O moves into the vacancy", "top": "a saddle", "sites": ["In2Zn", "InZn3"], "O_moves_Å": 1.66, "film's_change": {"furthest_move": "O by 1.66 Å", "move_over_0.5_Å": "1 O and 1 In", "bonds_broken": "2 In–O and 1 Zn–O", "bonds_made": "1 In–O"}, "moving_O's_metals": "Zn at 1.89 Å (4 O), Zn at 1.91 Å (4 O), Zn at 2.13 Å (5 O)", "atoms_within_3.5_Å_of_the_moving_O_xyz": "O 0.00 0.00 0.00; Zn -0.32 0.30 -1.84; Zn 1.78 -0.29 0.62; Zn -0.30 2.08 0.39; O -1.24 1.28 1.85; In -2.47 -0.16 1.03; O -0.92 2.23 -1.47; O 1.87 0.68 2.32; O 2.14 -2.26 0.41; O -0.90 -1.20 -2.84; O -3.14 0.03 -0.82; O 1.32 1.00 -2.90; In 2.11 2.27 -1.31; O 3.25 0.45 -0.79; O 1.40 3.09 0.48", "imaginary_wavenumber_cm⁻¹": 88, "over_the_lowest_site_eV": {"r²SCAN": 0.94, "HSE06": 0.95, "DD-PBE0": 0.96, "HISS": 1.11, "HSE06, relaxed": 0.96}, "prefactor_from_r²SCAN's_lowest_site_THz": {"100 °C": 12.0, "200 °C": 12.0, "300 °C": 12.0, "400 °C": 12.0}, "share_of_the_network's_resistance_in_r²SCAN": {"100 °C": "18%", "400 °C": "9%"}, "sets_the_barrier_in": ["r²SCAN"]}, {"step": "the film rearranges about the defect", "top": "a saddle", "sites": ["In2Zn2"], "O_moves_Å": 0.99, "film's_change": {"furthest_move": "O by 0.99 Å", "move_over_0.5_Å": "2 O", "bonds_broken": "1 In–O and 1 Zn–O", "bonds_made": "3 In–O"}, "moving_O's_metals": "Zn at 1.90 Å (4 O), In at 2.32 Å (6 O), In at 2.43 Å (6 O)", "atoms_within_3.5_Å_of_the_moving_O_xyz": "O 0.00 0.00 0.00; Zn 0.60 -1.09 1.44; In -2.12 0.37 -0.88; In -0.40 2.17 1.01; In 0.87 -0.72 -2.43; Zn 2.10 1.59 -0.54; O 1.08 1.37 -2.14; O -2.30 1.13 1.22; In -1.04 -2.59 -0.70; O -1.26 -1.00 -2.39; O 1.85 1.86 1.27; O -1.42 2.44 -0.92; O -2.60 -1.47 0.19; O 0.16 -3.12 0.97; O 0.87 -2.76 -1.62; O -0.78 -1.35 2.98; O 2.44 -1.77 1.77", "imaginary_wavenumber_cm⁻¹": 101, "over_the_lowest_site_eV": {"r²SCAN": 1.01, "HSE06": 1.21, "DD-PBE0": 1.21, "HISS": 1.6, "HSE06, relaxed": 1.21}, "prefactor_from_r²SCAN's_lowest_site_THz": {"100 °C": 340.0, "200 °C": 270.0, "300 °C": 240.0, "400 °C": 220.0}, "share_of_the_network's_resistance_in_r²SCAN": {"100 °C": "15%", "400 °C": "6%"}}, {"step": "O moves into the vacancy", "top": "a saddle", "sites": ["In3Zn", "In3Zn"], "O_moves_Å": 1.92, "film's_change": {"furthest_move": "O by 1.92 Å", "move_over_0.5_Å": "5 O", "bonds_broken": "3 In–O", "bonds_made": "1 In–O and 2 Zn–O"}, "moving_O's_metals": "In at 2.04 Å (4 O), Zn at 2.05 Å (5 O), In at 2.46 Å (6 O), In at 2.59 Å (6 O)", "atoms_within_3.5_Å_of_the_moving_O_xyz": "O 0.00 0.00 0.00; In -1.99 0.43 -0.03; Zn 0.76 0.19 1.90; In 0.89 0.03 -2.30; Zn 0.83 2.39 -0.29; In 1.01 -2.38 0.09; O 2.23 -1.15 -1.04; O -1.22 -0.22 -2.48; O 1.83 1.68 1.28; O 2.17 1.51 -1.51; O 1.59 -1.71 2.01; Zn 3.11 0.71 -0.04; O -2.29 1.64 1.59; O -3.16 -1.16 0.50; O -0.37 -0.37 3.39", "imaginary_wavenumber_cm⁻¹": 122, "over_the_lowest_site_eV": {"r²SCAN": 0.97, "HSE06": 0.91, "DD-PBE0": 0.92, "HISS": 1.05, "HSE06, relaxed": 0.92}, "prefactor_from_r²SCAN's_lowest_site_THz": {"100 °C": 25.0, "200 °C": 25.0, "300 °C": 26.0, "400 °C": 26.0}, "share_of_the_network's_resistance_in_r²SCAN": {"100 °C": "13%", "400 °C": "10%"}, "sets_the_barrier_in": ["HSE06", "DD-PBE0", "HISS", "HSE06, relaxed"]}], "long-range_barrier_eV": {"r²SCAN": 0.94, "HSE06": 0.91, "DD-PBE0": 0.92, "HISS": 1.05, "HSE06, relaxed": 0.92}, "its_range_across_methods": {"eV": 0.13, "percent_of_their_mean": 14}, "that_barrier_plus_the_lowest_site's_formation_energy_eV": {"r²SCAN": 2.43, "HSE06": 2.49, "DD-PBE0": 3.08, "HISS": 3.54, "HSE06, relaxed": 2.54}, "plainly_relaxed_vacancies_over_the_lowest_site_in_r²SCAN_eV": {"least": 0.14, "median": 0.92}, "level_(+2/0)_between_the_lowest_forms,_from_the_conduction_edge_eV": {"r²SCAN": 0.48, "HSE06": 0.36, "DD-PBE0": 0.07, "HISS": 0.13, "HSE06, relaxed": 0.33}, "diffusivity": {"100 °C": {"log10_of_D_in_cm²/s": {"r²SCAN": -13.6, "HSE06": -13.6, "DD-PBE0": -13.7, "HISS": -15.2, "HSE06, relaxed": -13.7}, "range_in_decades": 1.7, "log10_of_D_at_the_edge": "the same"}, "200 °C": {"log10_of_D_in_cm²/s": {"r²SCAN": -10.9, "HSE06": -11.1, "DD-PBE0": -11.1, "HISS": -12.3, "HSE06, relaxed": -11.1}, "range_in_decades": 1.4, "log10_of_D_at_the_edge": "the same"}, "300 °C": {"log10_of_D_in_cm²/s": {"r²SCAN": -9.2, "HISS": -10.4}, "range_in_decades": 1.2, "log10_of_D_at_the_edge": "the same"}, "400 °C": {"log10_of_D_in_cm²/s": {"r²SCAN": -8.0, "HSE06": -8.3, "DD-PBE0": -8.3, "HISS": -9.1, "HSE06, relaxed": -8.3}, "range_in_decades": 1.1, "log10_of_D_at_the_edge": "the same"}}, "Arrhenius_fit_of_D": {"activation_energy_eV": {"r²SCAN": 0.92, "HSE06": 0.9, "DD-PBE0": 0.9, "HISS": 1.02, "HSE06, relaxed": 0.9}, "log10_of_D0_in_cm²/s": {"r²SCAN": -1.1, "HSE06": -1.6, "DD-PBE0": -1.5, "HISS": -1.5, "HSE06, relaxed": -1.5}}, "notes": ["The defect was undone at 58 minima of charge +2, and the film gained under 0.05 eV at each.", "In r²SCAN the level rests on a shallow neutral vacancy, whose electrons the band would probably take in a larger cell."], "run_times": ["rough r²SCAN relaxations of a search, in our DFT code, 188 runs (168 atoms): 49 to 1,756 s each on 4 vCPUs (AMD EPYC, Intel Xeon).", "rough r²SCAN searches for saddles, from guesses or nudged elastic bands, with their descents, in our DFT code, 360 runs (167 atoms): 114 to 3,996 s each on 4 vCPUs (AMD EPYC, Intel Xeon).", "r²SCAN relaxation and single point, in our DFT code, 7 runs (167 atoms): 166 to 479 s each on 8 vCPUs (AMD EPYC, Intel Xeon).", "single points in HSE06, DD-PBE0, HISS, with the search for lower states, in our DFT code, 13 runs (167 atoms): 42 to 120 s each on one H100.", "HSE06 relaxation and single point, in our DFT code, 7 runs (167 atoms): 22 to 56 s each on one H100.", "the whole cell's rough r²SCAN force constants, by finite differences, in our DFT code, 13 runs (167 atoms): 136 to 285 s each on one H100.", "r²SCAN saddle search and single point, in our DFT code, 6 runs (167 atoms): 209 to 807 s each on 8 vCPUs (AMD EPYC, Intel Xeon).", "HSE06 saddle search and single point, in our DFT code, 6 runs (167 atoms): 33 to 39 s each on one H100.", "the molecule O₂ in each method, in our DFT code (2 atoms): 246 s on 8 vCPUs (AMD EPYC)."]}